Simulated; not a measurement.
{"formula": "NaY(NH2)4", "space_group": "Cc", "property": "Bader charges", "method": {"name": "r²SCAN, with Bader's analysis of the density", "program": "our DFT code", "known_error": "In our tests on over 100 crystals, our DFT code's and VASP's mean charges of an element differed by 0.01 e in the median, and by about 0.3 e at most, in perchlorates, where our DFT code's match a calculation with all the electrons."}, "notes": ["A Bader charge is not an oxidation state: in a salt it's usually smaller, and in an alloy it also counts how the atoms share the space.", "Our own script averages the atoms' charges, and gives any maximum of the density on a bond between two like atoms of a non-metal or metalloid to those atoms.", "The remaining notes are on the crystal's structure and ground state.", "The gap in r²SCAN is typically 20 to 30% too narrow, by our tests."], "structure": {"cell": {"a": 7.029, "b": 15.454, "c": 6.007, "beta": 124.49}, "sites": [["Na", "4a", 0, 0.045, 0], ["Y", "4a", 0.0184, 0.1841, 0.5012], ["N", "4a", 0.2469, 0.0733, 0.5019], ["N", "4a", 0.2649, 0.3037, 0.5194], ["N", "4a", 0.273, 0.1973, 0.9821], ["N", "4a", 0.278, 0.4203, 0.01], ["H", "4a", 0.1414, 0.3484, 0.3991], ["H", "4a", 0.1643, 0.4511, 0.8318], ["H", "4a", 0.1726, 0.3919, 0.0546], ["H", "4a", 0.2027, 0.2146, 0.0843], ["H", "4a", 0.3276, 0.283, 0.4119], ["H", "4a", 0.3583, 0.08, 0.4459], ["H", "4a", 0.349, 0.0467, 0.6901], ["H", "4a", 0.3889, 0.1499, 0.0965]], "relaxed_in": "r²SCAN", "starting_structure": "a guess, made by putting other elements into another crystal's structure, and relaxing or resizing it with learned potentials"}, "values": {"mean_charges_e": {"Na": 0.87, "Y": 2.22, "N": -1.42, "H": 0.32}, "mean_basin_volumes_Å3": {"Na": 9.1, "Y": 13.3, "N": 18.9, "H": 4.5}}, "ground_state": {"method": "r²SCAN", "program": "our DFT code", "energy_above_hull_meV_per_atom": 0, "magnetic_order": "none"}, "run_times": {"this_property": ["Our DFT code, r²SCAN single point with Bader charges (28 atoms, 144 k-points): 16 s on 16 vCPUs (Intel Xeon)."]}}